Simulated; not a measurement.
{"formula": "Cs2NpSe3", "space_group": "C2/m", "property": "effective masses", "method": {"name": "r²SCAN+rVV10 without spin–orbit coupling or phonons, as the bare bands' conductivity masses, averaged over each edge's carriers at 300 K", "program": "The DFT code and BoltzTraP2 26.3.1"}, "notes": ["A carrier's mass is the harmonic mean over directions.", "The distance to the next band is the least at one k-point, among the states within 0.1 eV of the edge.", "The masses are averaged over magnetic domains.", "The moments are held in their order, which a real crystal may have lost at 300 K. Another order, even of nearly the same energy, can halve or double a heavy mass.", "Values are capped at 50 mₑ. A heavier mass is only rough, and the interpolation's noise can make it far too light.", "In reality an actinide's 5f bands are much changed by spin–orbit coupling and by correlation, which are left out, so the figures for any edge that is made of them are only a rough guide.", "The remaining notes are on the crystal's structure and ground state.", "A partly filled 5f shell has several states in r²SCAN, and a calculation can end in one that is up to 0.1 eV per atom above the lowest, with another gap and another ranking of the magnetic orders.", "The ground state's moments on neptunium are the spins alone, without the orbital moments that spin–orbit coupling brings. The real moments on neptunium, and their order, may be quite different, or they may vanish.", "r²SCAN puts the filled 5f levels of neptunium too high and the empty ones too low, so the real gap may be much wider than r²SCAN's.", "With spin–orbit coupling a gap in r²SCAN+rVV10 is usually too narrow, so it needn't be nearer the real one than the gap without.", "r²SCAN+rVV10 can choose the wrong magnetic order, or give one to a crystal that really has none."], "caution": "Some of these results are doubtful; see the notes after them.", "values": {"electron_mass_mₑ": 20, "electron_masses_by_direction_mₑ": {"along b": 9.6, "at 3° from a": 24, "at 3° from the normal to the ab plane": "over 50"}, "electron_density_of_states_mass_mₑ": 9.3, "effective_density_of_conduction_states_at_300_K_per_cm3": 7.2e+20, "distance_to_the_next_conduction_band_of_its_spin_eV": 0.0, "hole_mass_mₑ": 5.1, "hole_masses_by_direction_mₑ": {"along b": 2.7, "at 3° from a": 5.6, "at 3° from the normal to the ab plane": 31}, "hole_density_of_states_mass_mₑ": 6.1, "effective_density_of_valence_states_at_300_K_per_cm3": 3.8e+20, "distance_to_the_next_valence_band_of_its_spin_eV": 0.02}, "structure": {"cell": {"a": 7.776, "b": 13.391, "c": 8.697, "beta": 107.53}, "sites": [["Cs", "2a", 0, 0, 0], ["Cs", "2d", 0, 0.5, 0.5], ["Cs", "4g", 0, 0.3538, 0], ["Np", "4h", 0, 0.1682, 0.5], ["Se", "4i", 0.1719, 0, 0.6871], ["Se", "8j", 0.2347, 0.1975, 0.3037]], "relaxed_in": "r²SCAN+rVV10", "starting_structure": "a guess, made by putting other elements into another crystal's structure, and relaxing or resizing it with learned potentials"}, "ground_state": {"method": "r²SCAN+rVV10", "program": "dft", "energy_above_hull_meV_per_atom": 0, "magnetic_order": "antiferromagnetic"}, "notes_on_the_results": {"notes": ["Electrons: 9.64 mₑ along b, 23.9 at 3° from a and 180 at 3° from the normal to the ab plane, with a harmonic mean of 19.8. Their density-of-states mass, with all bands and valleys, is 9.34 mₑ. At the edge's own wavevector, the next band of its spin lies 0.14 eV higher. Among the states within 0.1 eV of the edge, that vertical distance falls to zero.", "The gap of these bands, 1.08 eV, is well under HSE06's, 2.05, so their edges may be other states than the real ones, or have other shapes.", "The magnetic cell is twice as large as the crystal's primitive cell. That folds the bands, so the next band can be the same one, brought from another wavevector.", "The remaining notes are on the crystal's structure and ground state.", "The ground state's band edges weren't searched for again with spin–orbit coupling, so its gap with that may be too wide."], "on_the_method": {"known_error": "We have no test on magnets or on bands as narrow as its electrons' and holes', whose masses depend strongly on the functional, and whose real carriers often hop as small polarons."}}, "run_times": {"this_property": ["r²SCAN+rVV10 single point with band energies, 5 runs (24 atoms, 64 k-points, spin-polarised): from 5.4 min (bands at 289 k-points) to 19 min (bands at 203 k-points) on 16 vCPUs, summing to 53 min.", "BoltzTraP2, band interpolation and Boltzmann transport (24 atoms, 26 bands, 490 irreducible k-points): 7 s on 4 vCPUs (AMD EPYC).", "Together these used 14 vCPU-hours."]}}